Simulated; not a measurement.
{"material": "Pm-3m YMg(100) on Pa-3 RuS₂(100)", "family": "metals on semiconductors and insulators", "design": {"substrate": "RuS2", "film": "YMg", "fit": 1}, "method": "One abrupt interface between two stoichiometric slabs in vacuum, at 0 K, with the film strained to the substrate. Indices are on the axes of each space group's standard setting. Each crystal was relaxed beforehand in r²SCAN+rVV10 in VASP. The learned potential PET-MAD ranked its faces and endings, and with D3 chose the arrangement, and but for magnetic metals and some other magnets set the film's thinning and inner displacements and each slab's far face, which DFT holds as they are. r²SCAN+rVV10 in our DFT code (PAW, 480 eV, dipole correction) relaxed up to 6 Å on each side of the interface, and the same atoms of each slab alone, for up to three pairs of endings. The values are those of the pair with the highest work of separation less the cost of its two cuts, which is the potential's less what the bare slabs gain in DFT. Band edges are those of the unstrained bulk crystals in HSE06, plus any spin–orbit shift from r²SCAN in VASP, lined up by the atoms' potentials in each slab's middle, and followed to the interface along any field there.", "check_against_measurements": {"summary": "The barriers were compared with published measurements on 249 pairs, whatever face was measured and with a pair's two barriers related by its measured gap, and were 0.45 eV off for electrons and 0.53 for holes (root mean square), with the largest misses on wide gaps. Their differences between two substrates under one metal beat predicting none, though for electrons only narrowly without the gaps of over 5 eV, but those between two metals on one substrate didn't: they were 0.44 eV off against 0.38, though 70% of those measured at 0.2 eV or more had the right sign. The works were compared with those of 62 pairs, mostly from liquid drops on ceramics or glass and then raised by 28% (the median by which the solid metals' calculated surface energies exceed their liquids' measured surface tensions), and were 0.76 J/m² too high on average, most of all on nitrides, SiC and diamond, and their differences were worse than predicting none (1.04 against 0.54 J/m²). The dipole is unchecked. Where two metals' barriers were calculated to differ by 0.65 eV or more, the measured difference was typically a third of that, so a ranking of metals is the calculation's, and may not hold in real contacts. The 25 electron barriers that were calculated at 0.6 eV or less, with 1.5 eV or more for holes, were 0.5 eV too low on average. About a fifth of the library was added after this comparison: most of its magnets, ordered alloys and semimetals, every crystal of over 24 atoms, and those with Pr, Nd or a noble gas. Eleven electron barriers with those metals, seven of them Cr's, were then 0.77 eV off, or 0.43 without Cr on BN, which was 2.2 eV too low. Three more were stopped unfinished.", "properties": {"electron barrier": {"bar": "missed, with an error in a change of substrate of 0.63 eV, against a bar of 0.40 and 1.31 for predicting no change", "least_change_taken_as_resolved": "0.65 eV"}, "hole barrier": {"bar": "missed, with an error in a change of substrate of 0.80 eV, against a bar of 0.40 and 1.71 for predicting no change", "least_change_taken_as_resolved": "0.8 eV"}}, "failed": {"a barrier's change between two metals on one substrate": "an error of 0.44 eV, against a bar of 0.40 and 0.38 for predicting no change", "work of separation": "an error in a change of 1.04 J/m², against a bar of 0.45 and 0.54 for predicting no change"}}, "known_limit": "Against measurements of liquid metals on crystals with a gap, this method's works of separation did worse than predicting no change. They are those of ideal, clean faces, and can be many times the measured ones, above all on diamond, SiC and nitrides.", "warnings": ["Nothing tests how far the two crystals would react in time, or whether this interface could be grown. Other faces, endings or oxygen contents can give very different values."], "caution": "Some of these results are doubtful; see the notes after them.", "substrate": {"formula": "RuS2", "space_group": "Pa-3", "lattice_lengths_A": [5.618, 5.618, 5.618], "face": "(100)", "cells_in_the_ending": 1, "outer_planes_before_relaxing": "S₂, Ru₂ at 0.6 Å, S₂ at 1.3 Å, S₂ at 2.8 Å", "on_the_relaxed_bare_face": "each element's outermost atom lies at a depth of 0.0 Å for S and 0.7 Å for Ru", "hse06_gap_eV": 1.75, "r2scan_rvv10_gap_without_spin_orbit_coupling_eV": 0.89, "spin_orbit_coupling_included": true, "bare_ionisation_energy_eV": 6.11, "bare_electron_affinity_eV": 4.36}, "film": {"formula": "YMg", "space_group": "Pm-3m", "lattice_lengths_A": [3.802, 3.802, 3.802], "face": "(100)", "cells_in_the_ending": 1, "outer_planes_before_relaxing": "Y, Mg at 1.9 Å", "on_the_relaxed_bare_face": "each element's outermost atom lies at a depth of 0.0 Å for Y and 1.7 Å for Mg", "note": "The lattice lengths are the unstrained crystal's, and the bare levels the strained film's.", "bare_work_function_eV": 3.02}, "fit": "2 cells of YMg(100) on 1 of RuS₂(100), with [01-1] along [010], in 31.6 Å² and 64 atoms; the film is strained by +4.5% and +4.5% in the plane and −4.8% along its normal", "values": {"electron_barrier_eV": 0.29, "hole_barrier_eV": 1.46, "work_of_separation_J_per_m2": 4.59, "shortest_distance_across_A": 2.48, "interface_dipole_eV": -1.63}, "standard_errors": {"electron_barrier_eV": 0.2, "hole_barrier_eV": 0.2, "interface_dipole_eV": 0.2}, "definitions": {"electron_barrier_eV": "The substrate's conduction edge less the Fermi level.", "hole_barrier_eV": "The Fermi level less the substrate's valence edge.", "work_of_separation_J_per_m2": "The energy to part the interface into two relaxed slabs, with the film still strained.", "shortest_distance_across_A": "The shortest distance between an atom of the substrate and one of the film.", "interface_dipole_eV": "How far joining raises the film's levels against the substrate's, from where a common vacuum level puts them.", "standard_errors": "Rough allowances for tied endings, a field in a slab, charge in r²SCAN's bands or a semimetal's gap on the k-mesh. They aren't statistical, and leave out the method's own error."}, "search": ["the learned potential PET-MAD, with D3's dispersion, relaxed 32 placings of 2 pairs of endings, and has a work of separation of 4.64 J/m² for this one", "RuS₂ ends, before relaxing and in one cell of its face, in S₂, Ru₂ at 0.6 Å, S₂ at 1.3 Å, S₂ at 2.8 Å", "YMg ends, before relaxing and in one cell of its face, in Y, Mg at 1.9 Å"], "other_endings": [], "bonding": "shortest distance across 2.48 Å (Mg–S, the film's atom first); contacts within 1.17 times their covalent radii and 0.7 Å of both atoms' shortest: Mg–S 6.3 per nm² at 2.48 Å, Y–S 31.7 per nm² at 2.64–2.83 Å, Y–Ru 12.7 per nm² at 3.15–3.32 Å", "structure": {"cell_A": [[5.618, 0.0, 0.0], [0.0, 5.618, 0.0], [0.0, 0.0, 50.4]], "symbols": "S S Ru Ru S S S S Ru Ru S S S S Ru Ru S S S S Ru Ru S S S S Ru Ru S S S S Ru Ru S S S S Ru Ru S S S S Ru Ru S S Mg Y Mg Y Mg Y Mg Y Mg Y Mg Y Mg Y Mg Y", "substrate_atoms": 48, "positions_from_the_learned_potential_A": [[3.44, 3.38, 7.34], [4.99, 0.56, 7.34], [5.59, 2.7, 8.04], [2.85, 5.5, 8.04], [2.18, 2.1, 8.54], [0.63, 4.91, 8.55], [3.43, 4.97, 10.11], [5.0, 2.16, 10.11], [5.61, 5.61, 10.75], [2.82, 2.8, 10.75], [2.17, 0.63, 11.39], [0.64, 3.44, 11.39], [3.44, 3.44, 12.93], [4.99, 0.63, 12.93], [0.0, 2.81, 13.56], [2.81, 0.0, 13.56], [2.18, 2.18, 14.19], [0.63, 4.99, 14.19], [3.44, 4.99, 15.74], [4.99, 2.18, 15.74], [0.0, 0.0, 16.37], [2.81, 2.81, 16.37], [2.18, 0.63, 17.0], [0.63, 3.44, 17.0], [3.44, 3.44, 18.55], [4.99, 0.63, 18.55], [0.0, 2.81, 19.18], [2.81, 0.0, 19.18], [2.18, 2.18, 19.81], [0.63, 4.99, 19.81], [3.44, 4.99, 21.36], [4.99, 2.18, 21.36], [0.0, 0.0, 21.99], [2.81, 2.81, 21.99], [2.18, 0.63, 22.62], [0.63, 3.44, 22.62], [3.45, 3.43, 24.16], [4.97, 0.62, 24.16], [0.04, 2.8, 24.8], [2.76, 5.61, 24.81], [2.22, 2.17, 25.44], [0.59, 4.98, 25.44], [3.27, 4.94, 27.04], [5.16, 2.13, 27.03], [5.4, 5.53, 27.53], [3.02, 2.72, 27.53], [2.75, 2.25, 29.77], [0.06, 5.06, 29.78], [0.01, 5.09, 43.06], [0.0, 2.28, 41.26], [0.0, 5.09, 39.44], [0.0, 2.28, 37.67], [0.0, 5.09, 35.86], [0.01, 2.28, 34.07], [5.6, 5.08, 32.26], [5.57, 2.27, 29.66], [2.82, 2.28, 43.06], [2.81, 5.09, 41.26], [2.81, 2.28, 39.44], [2.81, 5.09, 37.67], [2.81, 2.28, 35.86], [2.81, 5.09, 34.07], [2.84, 2.29, 32.26], [2.86, 5.08, 29.66]], "relaxed_positions_A": [[3.44, 3.38, 7.34], [4.99, 0.56, 7.34], [5.59, 2.7, 8.04], [2.85, 5.5, 8.04], [2.18, 2.1, 8.54], [0.63, 4.91, 8.55], [3.43, 4.97, 10.11], [5.0, 2.16, 10.11], [5.61, 5.61, 10.75], [2.82, 2.8, 10.75], [2.17, 0.63, 11.39], [0.64, 3.44, 11.39], [3.44, 3.44, 12.93], [4.99, 0.63, 12.93], [0.0, 2.81, 13.56], [2.81, 0.0, 13.56], [2.18, 2.18, 14.19], [0.63, 4.99, 14.19], [3.44, 4.99, 15.74], [4.99, 2.18, 15.74], [0.0, 0.0, 16.37], [2.81, 2.81, 16.37], [2.18, 0.63, 17.0], [0.63, 3.44, 17.0], [3.44, 3.44, 18.55], [4.99, 0.63, 18.55], [0.0, 2.81, 19.18], [2.81, 0.0, 19.18], [2.18, 2.18, 19.81], [0.63, 4.99, 19.81], [3.44, 4.99, 21.36], [4.99, 2.18, 21.36], [0.0, 0.0, 21.99], [2.81, 2.81, 21.99], [2.18, 0.63, 22.62], [0.63, 3.44, 22.62], [3.46, 3.43, 24.16], [4.97, 0.62, 24.16], [0.03, 2.8, 24.8], [2.78, 5.61, 24.8], [2.22, 2.15, 25.45], [0.59, 4.96, 25.45], [3.28, 4.92, 27.01], [5.14, 2.11, 27.01], [5.42, 5.51, 27.55], [3.01, 2.7, 27.55], [2.77, 2.28, 29.82], [0.04, 5.09, 29.82], [0.01, 5.11, 43.2], [0.0, 2.3, 41.4], [0.0, 5.11, 39.58], [0.0, 2.3, 37.8], [0.0, 5.11, 35.99], [0.01, 2.31, 34.2], [5.57, 5.12, 32.3], [5.58, 2.27, 29.61], [2.81, 2.3, 43.2], [2.81, 5.11, 41.4], [2.81, 2.3, 39.58], [2.81, 5.11, 37.8], [2.81, 2.3, 35.99], [2.8, 5.12, 34.2], [2.86, 2.31, 32.3], [2.85, 5.08, 29.61]], "largest_force_eV_per_A": 0.036}, "notes_on_the_results": {"warnings": ["The Fermi level has reached r²SCAN's own conduction band, whose carriers hold it back, so the barriers are less sure. The edges are read just behind the relaxed atoms.", "The joined cell has rearranged, moving an atom of S in RuS₂ by 2.4 Å, and another search could end elsewhere.", "The crystals have begun to react or mix, and the values include that. These atoms have lost at least half of their shortest bonds to their own crystal, and are bonded to the other: 1 S of RuS₂ (from S to Mg) and 1 S of RuS₂ (from Ru to Mg)."]}, "run_times": ["structure search with the learned potential PET-MAD and D3 (64 atoms): 158 s on 16 vCPUs (AMD EPYC).", "r²SCAN+rVV10 potentials and edges of a bulk crystal in our DFT code (12 atoms): 5 s on 16 vCPUs (AMD EPYC).", "HSE06 band edges of a bulk crystal in our DFT code (12 atoms): 9 s on 16 vCPUs (AMD EPYC).", "r²SCAN+rVV10 relaxation of a slab in our DFT code, 3 runs (16 to 64 atoms): 15 to 166 s each on 16 vCPUs (Intel Xeon).", "r²SCAN+rVV10 single point of a slab in our DFT code, 3 runs (16 to 64 atoms): 29 to 119 s each on 16 vCPUs (Intel Xeon)."]}